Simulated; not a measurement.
{"series": "The slip by 1/2[1 -1 0] on (1 1 1), in the shuffle set in zinc-blende GaAs, by normal strain", "what_changes": "the normal strain", "about": "These values are gathered from the members' own records, and the series may have further members that aren't given here. A pair of members is compared in the methods that have both. The methods disagree on it if two put it in opposite orders, each by more than any stated margin, and it's otherwise too close to tell if one is within that margin. Signs are counted likewise. A percentage is null where the mean size is within the margin. Agreement between methods doesn't show that they're right.", "quantities": [{"quantity": "the highest energy on the straight path, in mJ/m²", "methods_and_checks": [{"for": ["−3% of normal strain", "+3% of normal strain"], "about": "r²SCAN relaxed a member in the DFT code, with plane waves and PAW, and any other functional is a single point on that structure, scaled to its own volume but for HSE06 and TASK. The strain lies along the normal, with the plane's lattice held. Every functional's energy is at r²SCAN's constant normal stress, and counts the work done against that, which is most of the strain's effect, so their agreement on it says little. The energy of slip hasn't been checked against measurements. The effect of strain or of carriers hasn't been checked against measurements."}, {"for": ["none"], "about": "r²SCAN relaxed a member in the DFT code, with plane waves and PAW, and any other functional is a single point on that structure, scaled to its own volume but for HSE06 and TASK. The energy of slip hasn't been checked against measurements."}], "members": [{"member": "−3% of normal strain", "r2SCAN": 1376.0, "HSE06": 1361.0, "PBEsol": 1156.0, "LDA": 1208.0}, {"member": "none", "note": "In HSE06 the DFT code warned of gap_may_close. That is a numerical caution on a cell with little or no gap, and not a finding.", "r2SCAN": 1350.0, "HSE06": 1347.0, "PBEsol": 1150.0, "LDA": 1202.0}, {"member": "+3% of normal strain", "note": "In HSE06 the DFT code warned of gap_may_close. That is a numerical caution on a cell with little or no gap, and not a finding.", "r2SCAN": 1304.0, "HSE06": 1313.0, "PBEsol": 1124.0, "LDA": 1179.0}], "agreement": {"margin": 5.0, "all methods": {"on_each_member's_sign": {"agree": 3, "disagree": 0}, "on_each_pair's_order": {"agree": 3, "disagree": 0}}, "HSE06 against r2SCAN": {"on_each_member's_sign": {"agree": 3, "disagree": 0}, "on_each_pair's_order": {"agree": 3, "disagree": 0}, "mean_difference": -3.0, "mean_absolute_difference_as_percent_of_the_mean_size": 0.7, "mean_absolute_difference_in_changes_between_members_as_percent_of_their_mean_size": 33.3}, "PBEsol against r2SCAN": {"on_each_member's_sign": {"agree": 3, "disagree": 0}, "on_each_pair's_order": {"agree": 3, "disagree": 0}, "mean_difference": -200.0, "mean_absolute_difference_as_percent_of_the_mean_size": 14.9, "mean_absolute_difference_in_changes_between_members_as_percent_of_their_mean_size": 55.6}, "LDA against r2SCAN": {"on_each_member's_sign": {"agree": 3, "disagree": 0}, "on_each_pair's_order": {"agree": 3, "disagree": 0}, "mean_difference": -147.0, "mean_absolute_difference_as_percent_of_the_mean_size": 10.9, "mean_absolute_difference_in_changes_between_members_as_percent_of_their_mean_size": 59.7}}}, {"quantity": "the highest energy on the path that relaxes sideways, in mJ/m²", "methods_and_checks": [{"for": ["−3% of normal strain", "+3% of normal strain"], "about": "r²SCAN relaxed a member in the DFT code, with plane waves and PAW, and any other functional is a single point on that structure, scaled to its own volume but for HSE06 and TASK. The strain lies along the normal, with the plane's lattice held. Every functional's energy is at r²SCAN's constant normal stress, and counts the work done against that, which is most of the strain's effect, so their agreement on it says little. The energy of slip hasn't been checked against measurements. The effect of strain or of carriers hasn't been checked against measurements."}, {"for": ["none"], "about": "r²SCAN relaxed a member in the DFT code, with plane waves and PAW, and any other functional is a single point on that structure, scaled to its own volume but for HSE06 and TASK. The energy of slip hasn't been checked against measurements."}], "members": [{"member": "−3% of normal strain", "r2SCAN": 1231.0, "HSE06": 1219.0, "PBEsol": 1010.0, "LDA": 1057.0}, {"member": "none", "note": "In HSE06 the DFT code warned of gap_may_close. That is a numerical caution on a cell with little or no gap, and not a finding.", "r2SCAN": 1251.0, "HSE06": 1251.0, "PBEsol": 1052.0, "LDA": 1098.0}, {"member": "+3% of normal strain", "note": "In HSE06 the DFT code warned of gap_may_close. That is a numerical caution on a cell with little or no gap, and not a finding.", "r2SCAN": 1240.0, "HSE06": 1252.0, "PBEsol": 1061.0, "LDA": 1110.0}], "agreement": {"margin": 5.0, "all methods": {"on_each_member's_sign": {"agree": 3, "disagree": 0}, "on_each_pair's_order": {"agree": 2, "disagree": 1}}, "HSE06 against r2SCAN": {"on_each_member's_sign": {"agree": 3, "disagree": 0}, "on_each_pair's_order": {"agree": 2, "disagree": 0, "too_close_to_tell": 1}, "mean_difference": 0.0, "mean_absolute_difference_as_percent_of_the_mean_size": 0.6, "mean_absolute_difference_in_changes_between_members_as_percent_of_their_mean_size": 120.0}, "PBEsol against r2SCAN": {"on_each_member's_sign": {"agree": 3, "disagree": 0}, "on_each_pair's_order": {"agree": 2, "disagree": 1}, "mean_difference": -200.0, "mean_absolute_difference_as_percent_of_the_mean_size": 16.1, "mean_absolute_difference_in_changes_between_members_as_percent_of_their_mean_size": 210.0}, "LDA against r2SCAN": {"on_each_member's_sign": {"agree": 3, "disagree": 0}, "on_each_pair's_order": {"agree": 2, "disagree": 1}, "mean_difference": -152.0, "mean_absolute_difference_as_percent_of_the_mean_size": 12.3, "mean_absolute_difference_in_changes_between_members_as_percent_of_their_mean_size": 220.0}}}]}